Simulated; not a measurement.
{"material": "P6₄22 TaSi₂(10-11) on Cmcm InPO₄(011)", "family": "metals on semiconductors and insulators", "design": {"substrate": "InPO4", "film": "TaSi2", "fit": 1}, "method": "One abrupt interface between two stoichiometric slabs in vacuum, at 0 K, with the film strained to the substrate. Indices are on the axes of each space group's standard setting. Each crystal was relaxed beforehand in r²SCAN+rVV10 in VASP. The learned potential PET-MAD ranked its faces and endings, and with D3 chose the arrangement, and but for magnetic metals and some other magnets set the film's thinning and inner displacements and each slab's far face, which DFT holds as they are. r²SCAN+rVV10 in our DFT code (PAW, 480 eV, dipole correction) relaxed up to 6 Å on each side of the interface, and the same atoms of each slab alone, for up to three pairs of endings. The values are those of the pair with the highest work of separation less the cost of its two cuts, which is the potential's less what the bare slabs gain in DFT. Band edges are those of the unstrained bulk crystals in HSE06, plus any spin–orbit shift from r²SCAN in VASP, lined up by the atoms' potentials in each slab's middle, and followed to the interface along any field there.", "check_against_measurements": {"summary": "The barriers were compared with published measurements on 249 pairs, whatever face was measured and with a pair's two barriers related by its measured gap, and were 0.45 eV off for electrons and 0.53 for holes (root mean square), with the largest misses on wide gaps. Their differences between two substrates under one metal beat predicting none, though for electrons only narrowly without the gaps of over 5 eV, but those between two metals on one substrate didn't: they were 0.44 eV off against 0.38, though 70% of those measured at 0.2 eV or more had the right sign. The works were compared with those of 62 pairs, mostly from liquid drops on ceramics or glass and then raised by 28% (the median by which the solid metals' calculated surface energies exceed their liquids' measured surface tensions), and were 0.76 J/m² too high on average, most of all on nitrides, SiC and diamond, and their differences were worse than predicting none (1.04 against 0.54 J/m²). The dipole is unchecked. Where two metals' barriers were calculated to differ by 0.65 eV or more, the measured difference was typically a third of that, so a ranking of metals is the calculation's, and may not hold in real contacts. The 25 electron barriers that were calculated at 0.6 eV or less, with 1.5 eV or more for holes, were 0.5 eV too low on average. About a fifth of the library was added after this comparison: most of its magnets, ordered alloys and semimetals, every crystal of over 24 atoms, and those with Pr, Nd or a noble gas. Eleven electron barriers with those metals, seven of them Cr's, were then 0.77 eV off, or 0.43 without Cr on BN, which was 2.2 eV too low. Three more were stopped unfinished.", "properties": {"electron barrier": {"bar": "missed, with an error in a change of substrate of 0.63 eV, against a bar of 0.40 and 1.31 for predicting no change", "least_change_taken_as_resolved": "0.65 eV"}, "hole barrier": {"bar": "missed, with an error in a change of substrate of 0.80 eV, against a bar of 0.40 and 1.71 for predicting no change", "least_change_taken_as_resolved": "0.8 eV"}}, "failed": {"a barrier's change between two metals on one substrate": "an error of 0.44 eV, against a bar of 0.40 and 0.38 for predicting no change", "work of separation": "an error in a change of 1.04 J/m², against a bar of 0.45 and 0.54 for predicting no change"}}, "known_limit": "Against measurements of liquid metals on crystals with a gap, this method's works of separation did worse than predicting no change. They are those of ideal, clean faces, and can be many times the measured ones, above all on diamond, SiC and nitrides.", "warnings": ["Nothing tests how far the two crystals would react in time, or whether this interface could be grown. Other faces, endings or oxygen contents can give very different values."], "caution": "Some of these results are doubtful; see the notes after them.", "substrate": {"formula": "InPO4", "space_group": "Cmcm", "lattice_lengths_A": [5.329, 7.944, 6.783], "face": "(011)", "cells_in_the_ending": 1, "outer_planes_before_relaxing": "O₄, P at 0.6 Å, In₂ at 1.1 Å, P at 1.7 Å", "on_the_relaxed_bare_face": "each element's outermost atom lies at a depth of 0.0 Å for O, 0.6 Å for P and 1.0 Å for In", "hse06_gap_eV": 4.53, "r2scan_rvv10_gap_without_spin_orbit_coupling_eV": 3.34, "spin_orbit_coupling_included": true, "bare_ionisation_energy_eV": 9.04, "bare_electron_affinity_eV": 4.51}, "film": {"formula": "TaSi2", "space_group": "P6_422", "lattice_lengths_A": [4.767, 4.767, 6.553], "face": "(10-11)", "cells_in_the_ending": 1, "outer_planes_before_relaxing": "Si, TaSi at 0.5 Å, Ta at 1.1 Å, TaSi at 1.7 Å", "on_the_relaxed_bare_face": "each element's outermost atom lies at a depth of 0.0 Å for Si and 0.6 Å for Ta", "note": "The lattice lengths are the unstrained crystal's, and the bare levels the strained film's.", "bare_work_function_eV": 4.65}, "fit": "3 cells of TaSi₂(10-11) on 2 of InPO₄(011), with [01-1-1] along [01-1], in 111.3 Å² and 276 atoms; the film is strained by +4.5% and −3.8% in the plane and +0.6% along its normal", "values": {"electron_barrier_eV": 1.09, "hole_barrier_eV": 3.43, "work_of_separation_J_per_m2": 1.59, "shortest_distance_across_A": 1.68, "interface_dipole_eV": -0.95}, "standard_errors": {}, "definitions": {"electron_barrier_eV": "The substrate's conduction edge less the Fermi level.", "hole_barrier_eV": "The Fermi level less the substrate's valence edge.", "work_of_separation_J_per_m2": "The energy to part the interface into two relaxed slabs, with the film still strained.", "shortest_distance_across_A": "The shortest distance between an atom of the substrate and one of the film.", "interface_dipole_eV": "How far joining raises the film's levels against the substrate's, from where a common vacuum level puts them."}, "search": ["the learned potential PET-MAD, with D3's dispersion, relaxed 48 placings of 3 pairs of endings, and has a work of separation of 1.74 J/m² for this one", "InPO₄ ends, before relaxing and in one cell of its face, in O₄, P at 0.6 Å, In₂ at 1.1 Å, P at 1.7 Å", "TaSi₂ ends, before relaxing and in one cell of its face, in Si, TaSi at 0.5 Å, Ta at 1.1 Å, TaSi at 1.7 Å", "TaSi₂ is chiral, and the search may have laid it in either hand"], "other_endings": ["in the same DFT with TaSi₂ ending in Si, Si at 0.7 Å, TaSi at 1.2 Å, Ta at 1.8 Å (the cut goes through a plane of Si₂, and leaves it partly filled, with Si), which ranks 0.22 J/m² behind: electron barrier 0.78 eV, hole barrier 3.75 eV, dipole −0.64 eV and work of separation 1.23 J/m², with a bare work function of 4.65 eV for TaSi₂ and Si–O nearest across (its joined cell's furthest atom, of Si, moved 1.55 Å; less sure, for a rearranged joined cell and a rearranged bare slab)", "in the same DFT with TaSi₂ ending in Si₂, Si at 0.7 Å, TaSi at 1.2 Å, Ta at 1.8 Å, which ranks 0.39 J/m² behind: electron barrier 0.97 eV, hole barrier 3.56 eV, dipole −0.49 eV and work of separation 1.14 J/m², with a bare work function of 4.99 eV for TaSi₂ and Si–O nearest across (its joined cell's furthest atom, of Si, moved 1.29 Å; less sure, for a rearranged joined cell and a rearranged bare slab)"], "bonding": "shortest distance across 1.68 Å (Si–O, the film's atom first); contacts within 1.17 times their covalent radii and 0.7 Å of both atoms' shortest: Si–O 2.7 per nm² at 1.68–1.79 Å, Ta–O 4.5 per nm² at 1.97–2.45 Å, Si–In 1.8 per nm² at 2.54–2.66 Å, Ta–In 0.9 per nm² at 3.62 Å", "structure": {"cell_A": [[0.0, 10.446, 0.0], [-10.658, 0.0, 0.0], [0.0, 0.0, 46.08]], "symbols": "O O O O P In In P O O O O O O O O P In In P O O O O O O O O P In In P O O O O O O O O P In In P O O O O O O O O P In In P O O O O O O O O P In In P O O O O O O O O P In In P O O O O O O O O P In In P O O O O O O O O P In In P O O O O O O O O P In In P O O O O O O O O P In In P O O O O O O O O P In In P O O O O O O O O P In In P O O O O O O O O P In In P O O O O Si Si Si Si Ta Ta Ta Si Si Si Si Si Si Ta Ta Ta Si Si Si Si Si Si Ta Ta Ta Si Si Si Si Si Si Ta Ta Ta Si Si Si Si Si Si Ta Ta Ta Si Si Si Si Si Si Ta Ta Ta Si Si Si Si Si Si Ta Ta Ta Si Si Si Si Si Si Ta Ta Ta Si Si Si Si Si Si Ta Ta Ta Si Si Si Si Si Si Ta Ta Ta Si Si Si Si Si Si Ta Ta Ta Si Si Si Si Si Si Ta Ta Ta Si Si", "substrate_atoms": 168, "positions_from_the_learned_potential_A": [[-4.07, 1.24, 7.05], [-1.26, 1.23, 7.04], [-5.32, 9.51, 7.11], [-5.33, 4.18, 6.89], [-5.33, 0.57, 7.59], [-2.66, 2.31, 8.1], [-5.33, 7.88, 8.27], [-5.33, 4.44, 8.33], [-5.33, 0.65, 9.13], [-5.33, 5.96, 8.76], [-1.29, 3.84, 9.06], [-4.03, 3.84, 9.05], [-1.4, 8.65, 9.67], [-3.93, 8.66, 9.67], [-2.67, 6.53, 9.72], [-2.67, 1.14, 9.83], [-2.66, 7.94, 10.25], [-5.33, 9.95, 10.8], [-2.66, 4.65, 10.62], [-2.66, 1.43, 11.3], [-2.67, 8.18, 11.73], [-2.67, 2.89, 11.71], [-3.93, 0.75, 11.93], [-1.4, 0.75, 11.92], [-4.05, 5.57, 12.17], [-1.28, 5.57, 12.17], [-5.33, 3.45, 12.32], [-5.33, 8.59, 12.39], [-5.33, 4.89, 12.78], [-2.66, 6.86, 13.33], [-5.33, 1.64, 13.33], [-5.33, 8.83, 13.88], [-5.33, 5.13, 14.28], [-5.33, 10.27, 14.35], [-1.27, 8.14, 14.47], [-4.06, 8.14, 14.47], [-1.39, 2.56, 14.77], [-3.94, 2.56, 14.77], [-2.66, 0.43, 14.89], [-2.66, 5.57, 14.96], [-2.66, 1.87, 15.36], [-5.33, 3.84, 15.91], [-2.66, 9.06, 15.91], [-2.66, 5.81, 16.46], [-2.66, 2.11, 16.86], [-2.66, 7.25, 16.93], [-3.94, 5.12, 17.05], [-1.39, 5.12, 17.05], [-4.06, 9.98, 17.35], [-1.27, 9.98, 17.35], [-5.33, 7.86, 17.47], [-5.33, 2.55, 17.54], [-5.33, 9.29, 17.94], [-2.66, 0.82, 18.49], [-5.33, 6.04, 18.49], [-5.33, 2.79, 19.04], [-5.31, 9.58, 19.43], [-5.33, 4.22, 19.53], [-1.27, 2.09, 19.64], [-4.07, 2.07, 19.63], [-1.38, 6.91, 20.06], [-3.92, 6.96, 20.02], [-2.69, 4.81, 19.96], [-2.66, 10.04, 20.18], [-2.68, 6.19, 20.59], [-5.23, 8.36, 21.06], [-2.71, 3.03, 20.98], [-2.58, 10.31, 21.67], [-2.7, 6.21, 22.11], [-2.68, 1.3, 22.14], [-3.78, 9.53, 22.31], [-1.19, 9.76, 22.15], [-4.13, 3.81, 22.51], [-1.24, 3.96, 22.34], [-5.47, 1.71, 22.51], [-5.09, 6.96, 22.61], [-5.45, 3.15, 22.98], [-2.63, 4.88, 23.78], [-5.07, 0.13, 23.94], [-4.95, 7.03, 24.08], [-5.58, 3.23, 24.51], [-4.0, 8.11, 24.68], [-1.54, 6.45, 25.05], [-4.49, 5.71, 24.74], [-9.4, 1.24, 7.05], [-6.59, 1.23, 7.04], [-10.65, 9.51, 7.11], [-0.0, 4.18, 6.89], [-10.66, 0.57, 7.59], [-7.99, 2.31, 8.1], [-10.65, 7.88, 8.27], [-10.66, 4.44, 8.33], [-0.0, 0.65, 9.13], [-0.0, 5.96, 8.76], [-6.62, 3.84, 9.06], [-9.36, 3.84, 9.05], [-6.73, 8.65, 9.67], [-9.26, 8.66, 9.67], [-8.0, 6.53, 9.72], [-8.0, 1.14, 9.83], [-7.99, 7.94, 10.25], [-10.66, 9.95, 10.8], [-7.99, 4.65, 10.62], [-7.99, 1.43, 11.3], [-7.99, 8.18, 11.73], [-8.0, 2.89, 11.71], [-9.26, 0.75, 11.93], [-6.73, 0.75, 11.92], [-9.38, 5.57, 12.17], [-6.61, 5.57, 12.17], [-0.0, 3.45, 12.32], [0.0, 8.59, 12.39], [0.0, 4.89, 12.78], [-7.99, 6.86, 13.33], [0.0, 1.64, 13.33], [0.0, 8.83, 13.88], [0.0, 5.13, 14.28], [0.0, 10.27, 14.35], [-6.6, 8.14, 14.47], [-9.39, 8.14, 14.47], [-6.72, 2.56, 14.77], [-9.27, 2.56, 14.77], [-7.99, 0.43, 14.89], [-7.99, 5.57, 14.96], [-7.99, 1.87, 15.36], [0.0, 3.84, 15.91], [-7.99, 9.06, 15.91], [-7.99, 5.81, 16.46], [-7.99, 2.11, 16.86], [-7.99, 7.25, 16.93], [-9.27, 5.12, 17.05], [-6.72, 5.12, 17.05], [-9.39, 9.98, 17.35], [-6.6, 9.98, 17.35], [0.0, 7.86, 17.47], [0.0, 2.55, 17.54], [0.0, 9.29, 17.94], [-7.99, 0.82, 18.49], [0.0, 6.04, 18.49], [0.0, 2.79, 19.04], [-10.65, 9.53, 19.44], [-10.65, 4.22, 19.52], [-6.61, 2.09, 19.64], [-9.39, 2.08, 19.64], [-6.69, 6.98, 20.03], [-9.27, 6.96, 19.99], [-7.99, 4.85, 20.08], [-7.9, 9.99, 20.16], [-7.98, 6.28, 20.58], [-0.01, 8.24, 21.06], [-8.0, 2.99, 21.02], [-7.9, 10.16, 21.65], [-8.03, 6.5, 22.09], [-8.18, 1.13, 22.16], [-9.12, 9.31, 22.21], [-6.6, 9.58, 22.27], [-9.36, 3.88, 22.47], [-6.66, 3.93, 22.45], [-0.15, 1.94, 23.2], [-0.43, 7.2, 22.86], [-0.02, 3.41, 23.1], [-8.07, 5.26, 23.79], [-10.29, 0.0, 23.57], [-0.57, 7.43, 24.33], [-0.07, 4.15, 24.47], [-1.13, 8.86, 24.68], [-6.37, 7.38, 24.62], [-9.82, 7.28, 24.92], [-7.18, 0.99, 39.14], [-5.4, 2.67, 39.19], [-10.0, 10.29, 38.59], [-7.55, 4.17, 38.15], [-5.79, 9.3, 38.06], [-8.66, 8.13, 37.44], [-6.24, 1.87, 36.81], [-8.1, 0.14, 36.89], [-0.24, 9.41, 36.35], [-6.68, 8.28, 35.74], [-8.48, 3.06, 35.75], [-6.12, 3.7, 35.08], [-7.29, 0.94, 34.59], [-9.04, 9.56, 34.55], [-4.83, 1.48, 33.97], [-5.97, 9.1, 33.4], [-7.84, 7.38, 33.36], [-7.09, 2.74, 32.85], [-10.0, 8.55, 32.24], [-8.22, 10.28, 32.22], [-5.86, 0.46, 31.58], [-7.0, 8.15, 31.12], [-5.23, 2.88, 31.09], [-8.12, 1.76, 30.53], [-9.24, 9.34, 29.9], [-7.56, 4.18, 29.86], [-6.78, 10.0, 29.43], [-6.19, 1.9, 28.77], [-7.96, 7.03, 28.79], [-9.12, 0.8, 28.25], [-6.74, 4.86, 27.42], [-8.51, 3.13, 27.63], [-7.86, 9.03, 27.25], [-5.39, 2.7, 26.41], [-7.29, 0.94, 26.48], [-9.76, 0.05, 26.05], [-0.08, 4.48, 39.14], [-8.95, 6.15, 39.19], [-2.89, 3.33, 38.59], [-0.45, 7.66, 38.15], [-9.35, 2.34, 38.06], [-1.55, 1.17, 37.44], [-9.8, 5.35, 36.81], [-1.0, 3.62, 36.89], [-3.79, 2.45, 36.35], [-10.24, 1.32, 35.74], [-1.37, 6.55, 35.75], [-9.67, 7.18, 35.08], [-0.19, 4.42, 34.59], [-1.94, 2.59, 34.55], [-8.39, 4.96, 33.97], [-9.52, 2.13, 33.4], [-0.73, 0.42, 33.36], [-10.64, 6.22, 32.85], [-2.89, 1.59, 32.24], [-1.11, 3.32, 32.22], [-9.41, 3.95, 31.58], [-10.57, 1.21, 31.13], [-8.78, 6.34, 31.09], [-1.03, 5.22, 30.48], [-2.15, 2.41, 29.87], [-0.49, 7.63, 29.82], [-10.36, 3.02, 29.39], [-9.76, 5.34, 28.76], [-0.83, 0.09, 28.82], [-2.02, 4.24, 28.03], [-10.31, 8.45, 27.55], [-1.49, 6.67, 27.44], [-0.73, 1.96, 27.15], [-9.04, 6.2, 26.48], [-10.52, 4.17, 26.2], [-2.8, 3.35, 25.9], [-3.63, 7.96, 39.14], [-1.84, 9.63, 39.19], [-6.45, 6.81, 38.59], [-4.0, 0.69, 38.15], [-2.24, 5.82, 38.06], [-5.1, 4.65, 37.44], [-2.69, 8.83, 36.81], [-4.55, 7.1, 36.89], [-7.34, 5.93, 36.35], [-3.13, 4.8, 35.74], [-4.93, 10.03, 35.75], [-2.56, 0.22, 35.08], [-3.74, 7.91, 34.59], [-5.49, 6.07, 34.55], [-1.28, 8.44, 33.97], [-2.41, 5.62, 33.4], [-4.28, 3.9, 33.36], [-3.54, 9.7, 32.85], [-6.44, 5.07, 32.24], [-4.66, 6.8, 32.22], [-2.31, 7.43, 31.58], [-3.47, 4.69, 31.1], [-1.67, 9.82, 31.1], [-4.57, 8.71, 30.48], [-5.69, 5.89, 29.85], [-4.02, 0.7, 29.82], [-3.24, 6.48, 29.33], [-2.59, 8.84, 28.78], [-4.36, 3.58, 28.73], [-5.54, 7.78, 28.06], [-3.18, 1.41, 27.29], [-5.03, 10.22, 27.53], [-4.31, 5.5, 27.03], [-1.74, 9.69, 26.51], [-3.68, 8.07, 26.42], [-6.72, 6.94, 26.21]], "relaxed_positions_A": [[-4.07, 1.24, 7.05], [-1.26, 1.23, 7.04], [-5.32, 9.51, 7.11], [-5.33, 4.18, 6.89], [-5.33, 0.57, 7.59], [-2.66, 2.31, 8.1], [-5.33, 7.88, 8.27], [-5.33, 4.44, 8.33], [-5.33, 0.65, 9.13], [-5.33, 5.96, 8.76], [-1.29, 3.84, 9.06], [-4.03, 3.84, 9.05], [-1.4, 8.65, 9.67], [-3.93, 8.66, 9.67], [-2.67, 6.53, 9.72], [-2.67, 1.14, 9.83], [-2.66, 7.94, 10.25], [-5.33, 9.95, 10.8], [-2.66, 4.65, 10.62], [-2.66, 1.43, 11.3], [-2.67, 8.18, 11.73], [-2.67, 2.89, 11.71], [-3.93, 0.75, 11.93], [-1.4, 0.75, 11.92], [-4.05, 5.57, 12.17], [-1.28, 5.57, 12.17], [-5.33, 3.45, 12.32], [-5.33, 8.59, 12.39], [-5.33, 4.89, 12.78], [-2.66, 6.86, 13.33], [-5.33, 1.64, 13.33], [-5.33, 8.83, 13.88], [-5.33, 5.13, 14.28], [-5.33, 10.27, 14.35], [-1.27, 8.14, 14.47], [-4.06, 8.14, 14.47], [-1.39, 2.56, 14.77], [-3.94, 2.56, 14.77], [-2.66, 0.43, 14.89], [-2.66, 5.57, 14.96], [-2.66, 1.87, 15.36], [-5.33, 3.84, 15.91], [-2.66, 9.06, 15.91], [-2.66, 5.81, 16.46], [-2.66, 2.11, 16.86], [-2.66, 7.25, 16.93], [-3.94, 5.12, 17.05], [-1.39, 5.12, 17.05], [-4.06, 9.98, 17.35], [-1.27, 9.98, 17.35], [-5.33, 7.86, 17.47], [-5.33, 2.55, 17.54], [-5.33, 9.29, 17.94], [-2.66, 0.82, 18.49], [-5.33, 6.04, 18.49], [-5.33, 2.79, 19.04], [-5.31, 9.56, 19.43], [-5.33, 4.22, 19.51], [-1.27, 2.09, 19.63], [-4.07, 2.07, 19.62], [-1.38, 6.89, 20.03], [-3.91, 6.94, 19.98], [-2.68, 4.79, 19.94], [-2.66, 10.02, 20.13], [-2.67, 6.18, 20.58], [-5.23, 8.32, 21.07], [-2.71, 3.03, 21.01], [-2.57, 10.28, 21.63], [-2.7, 6.2, 22.09], [-2.7, 1.27, 22.11], [-3.76, 9.48, 22.26], [-1.18, 9.75, 22.1], [-4.11, 3.79, 22.53], [-1.26, 3.95, 22.35], [-5.46, 1.69, 22.5], [-5.09, 6.93, 22.61], [-5.43, 3.11, 22.98], [-2.64, 4.9, 23.82], [-5.05, 0.08, 23.93], [-4.94, 7.02, 24.08], [-5.54, 3.15, 24.53], [-3.97, 8.08, 24.66], [-1.56, 6.46, 25.01], [-4.53, 5.69, 24.75], [-9.4, 1.24, 7.05], [-6.59, 1.23, 7.04], [-10.65, 9.51, 7.11], [-0.0, 4.18, 6.89], [-10.66, 0.57, 7.59], [-7.99, 2.31, 8.1], [-10.65, 7.88, 8.27], [-10.66, 4.44, 8.33], [-0.0, 0.65, 9.13], [-0.0, 5.96, 8.76], [-6.62, 3.84, 9.06], [-9.36, 3.84, 9.05], [-6.73, 8.65, 9.67], [-9.26, 8.66, 9.67], [-8.0, 6.53, 9.72], [-8.0, 1.14, 9.83], [-7.99, 7.94, 10.25], [-10.66, 9.95, 10.8], [-7.99, 4.65, 10.62], [-7.99, 1.43, 11.3], [-7.99, 8.18, 11.73], [-8.0, 2.89, 11.71], [-9.26, 0.75, 11.93], [-6.73, 0.75, 11.92], [-9.38, 5.57, 12.17], [-6.61, 5.57, 12.17], [-0.0, 3.45, 12.32], [0.0, 8.59, 12.39], [0.0, 4.89, 12.78], [-7.99, 6.86, 13.33], [0.0, 1.64, 13.33], [0.0, 8.83, 13.88], [0.0, 5.13, 14.28], [0.0, 10.27, 14.35], [-6.6, 8.14, 14.47], [-9.39, 8.14, 14.47], [-6.72, 2.56, 14.77], [-9.27, 2.56, 14.77], [-7.99, 0.43, 14.89], [-7.99, 5.57, 14.96], [-7.99, 1.87, 15.36], [0.0, 3.84, 15.91], [-7.99, 9.06, 15.91], [-7.99, 5.81, 16.46], [-7.99, 2.11, 16.86], [-7.99, 7.25, 16.93], [-9.27, 5.12, 17.05], [-6.72, 5.12, 17.05], [-9.39, 9.98, 17.35], [-6.6, 9.98, 17.35], [0.0, 7.86, 17.47], [0.0, 2.55, 17.54], [0.0, 9.29, 17.94], [-7.99, 0.82, 18.49], [0.0, 6.04, 18.49], [0.0, 2.79, 19.04], [-10.64, 9.52, 19.44], [-10.64, 4.23, 19.51], [-6.61, 2.1, 19.62], [-9.39, 2.08, 19.63], [-6.69, 6.96, 20.0], [-9.26, 6.94, 19.96], [-7.97, 4.83, 20.07], [-7.91, 9.97, 20.11], [-7.98, 6.26, 20.58], [-0.0, 8.22, 21.07], [-7.99, 2.99, 21.06], [-7.9, 10.14, 21.62], [-8.03, 6.48, 22.08], [-8.16, 1.13, 22.11], [-9.12, 9.31, 22.17], [-6.6, 9.54, 22.22], [-9.37, 3.89, 22.46], [-6.65, 3.91, 22.48], [-0.12, 1.9, 23.07], [-0.45, 7.22, 22.85], [-0.02, 3.38, 23.07], [-8.08, 5.27, 23.83], [-10.29, -0.03, 23.59], [-0.6, 7.46, 24.33], [-0.08, 4.06, 24.47], [-1.16, 8.89, 24.68], [-6.35, 7.43, 24.62], [-9.86, 7.3, 24.92], [-7.15, 1.02, 39.2], [-5.36, 2.69, 39.26], [-9.96, 10.31, 38.65], [-7.52, 4.2, 38.22], [-5.76, 9.32, 38.12], [-8.62, 8.16, 37.5], [-6.21, 1.89, 36.87], [-8.07, 0.16, 36.95], [-0.2, 9.44, 36.42], [-6.65, 8.31, 35.81], [-8.44, 3.09, 35.82], [-6.08, 3.72, 35.15], [-7.26, 0.96, 34.66], [-9.01, 9.58, 34.62], [-4.8, 1.5, 34.04], [-5.93, 9.12, 33.46], [-7.8, 7.4, 33.43], [-7.05, 2.76, 32.91], [-9.96, 8.58, 32.3], [-8.18, 10.31, 32.29], [-5.83, 0.49, 31.65], [-6.97, 8.19, 31.17], [-5.19, 2.9, 31.12], [-8.08, 1.79, 30.59], [-9.18, 9.34, 29.94], [-7.56, 4.22, 29.89], [-6.74, 10.03, 29.47], [-6.16, 1.92, 28.83], [-7.92, 7.05, 28.82], [-9.11, 0.84, 28.29], [-6.75, 4.95, 27.49], [-8.47, 3.15, 27.65], [-7.84, 9.06, 27.28], [-5.43, 2.74, 26.45], [-7.29, 0.97, 26.55], [-9.81, 0.09, 26.08], [-0.04, 4.5, 39.2], [-8.91, 6.17, 39.26], [-2.86, 3.35, 38.65], [-0.41, 7.68, 38.22], [-9.31, 2.36, 38.12], [-1.52, 1.19, 37.5], [-9.76, 5.37, 36.87], [-0.96, 3.65, 36.95], [-3.75, 2.47, 36.42], [-10.2, 1.34, 35.81], [-1.34, 6.57, 35.82], [-9.63, 7.21, 35.15], [-0.15, 4.45, 34.66], [-1.9, 2.61, 34.62], [-8.35, 4.98, 34.04], [-9.49, 2.16, 33.46], [-0.7, 0.44, 33.43], [-10.61, 6.24, 32.91], [-2.86, 1.61, 32.3], [-1.08, 3.34, 32.29], [-9.38, 3.97, 31.65], [-10.55, 1.25, 31.19], [-8.77, 6.39, 31.13], [-0.97, 5.26, 30.54], [-2.11, 2.43, 29.91], [-0.47, 7.67, 29.85], [-10.32, 3.05, 29.44], [-9.71, 5.34, 28.8], [-0.78, 0.1, 28.84], [-2.05, 4.29, 28.07], [-10.32, 8.5, 27.57], [-1.45, 6.68, 27.45], [-0.72, 2.0, 27.22], [-9.1, 6.25, 26.52], [-10.52, 4.19, 26.19], [-2.82, 3.36, 25.98], [-3.6, 7.98, 39.2], [-1.81, 9.65, 39.26], [-6.41, 6.83, 38.65], [-3.96, 0.72, 38.22], [-2.21, 5.84, 38.12], [-5.07, 4.68, 37.5], [-2.65, 8.85, 36.87], [-4.51, 7.13, 36.95], [-7.31, 5.95, 36.42], [-3.1, 4.82, 35.81], [-4.89, 10.05, 35.82], [-2.53, 0.24, 35.15], [-3.71, 7.93, 34.66], [-5.45, 6.1, 34.62], [-1.25, 8.46, 34.04], [-2.38, 5.64, 33.46], [-4.25, 3.92, 33.43], [-3.5, 9.72, 32.91], [-6.41, 5.09, 32.3], [-4.63, 6.82, 32.29], [-2.27, 7.45, 31.65], [-3.44, 4.74, 31.15], [-1.66, 9.86, 31.13], [-4.51, 8.74, 30.54], [-5.64, 5.91, 29.89], [-4.01, 0.73, 29.86], [-3.2, 6.53, 29.38], [-2.56, 8.87, 28.81], [-4.37, 3.62, 28.77], [-5.54, 7.79, 28.04], [-3.21, 1.49, 27.48], [-5.0, 10.2, 27.54], [-4.3, 5.52, 27.08], [-1.75, 9.74, 26.55], [-3.63, 8.05, 26.42], [-6.78, 6.99, 26.18]], "largest_force_eV_per_A": 0.103}, "notes_on_the_results": {"warnings": ["The joined cell has rearranged, moving an atom of O in InPO₄ by 1.5 Å, and another search could end elsewhere.", "Alone, the slab of InPO₄ has rearranged, moving an atom of O by 1.3 Å. Its bare levels are that slab's, and the work is measured against it."]}, "run_times": ["structure search with the learned potential PET-MAD and D3 (276 atoms): 1,139 s on 16 vCPUs (AMD EPYC).", "r²SCAN+rVV10 potentials and edges of a bulk crystal in our DFT code (12 atoms): 8 s on 16 vCPUs (AMD EPYC).", "HSE06 band edges of a bulk crystal in our DFT code (12 atoms): 18 s on 16 vCPUs (AMD EPYC).", "r²SCAN+rVV10 relaxation of a slab in our DFT code, 7 runs (108 to 276 atoms): 152 to 2,159 s each on 16 vCPUs (Intel Xeon).", "r²SCAN+rVV10 single point of a slab in our DFT code, 3 runs (276 atoms): 409 to 817 s each on 60 vCPUs (AMD EPYC, Intel Xeon).", "r²SCAN+rVV10 single point of a slab in our DFT code, 4 runs (108 to 168 atoms): 118 to 311 s each on 16 vCPUs (AMD EPYC, Intel Xeon)."]}